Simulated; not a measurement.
{"title": "Electromigration barriers: the Cu interstitial in CuAl", "crystal": {"formula": "CuAl", "structure": "space group C2/m", "space group": "C2/m (12)", "r²SCAN conventional cell's edges in Å, and its angles": [11.975, 4.066, 6.854, 90.0, 124.883, 90.0]}, "method": "Plane-wave PAW DFT in our DFT code, in a periodic cell of 100 sites, at the perfect crystal's lattice at 0 K, with no spin–orbit coupling or zero-point energy. The learned potential PET-MAD proposed the starting structures, and gives none of the values. Structures and vibrations are r²SCAN's, without spin, with 0.25 eV of Gaussian smearing and k-points about 0.26 Å⁻¹ apart. Energies are single points on an interpolated mesh that is three times as fine, extrapolated from 0.15 eV of smearing to none, each with a search for lower electronic and magnetic states at 0.34 Å⁻¹. PBEsol and RPBE take those structures, scaled to their own volumes of the crystal. The smooth cutoff's middle is 450 eV in r²SCAN and 360 eV in the others. Each energy is corrected to zero pressure, by r²SCAN's stress and bulk modulus. The vibrations of the saddle of hop 6 were run separately, in 8 minutes on an H100, and aren't among its listed runs.", "lab_check": "This method missed its lab check. The main method differed from the measured values of 12 energies of vacancies' formation and migration by 12% on average; 5 elements' activation energies of self-diffusion by 3% on average; 5 elements' diffusion coefficients at high temperatures by a factor of 6.9 on average (all too low); 7 tracers' activation energies in compounds by 27% on average (5 too high); and 4 tracers' diffusion coefficients in compounds by a factor of 110 on average (all too low). Those are in Al, Co, Cu, Mo, MoSi2, Ni2Si, Ni3Al, NiAl, TiAl and W, and we found no firm value for Ru, Rh or Ir. Only the compounds' tracers were outside our limits. Compounds were taken as exactly stoichiometric, though a slight excess of one element can move their energies by more than these misses.", "our_tests": "In r²SCAN, in five or six crystals of high symmetry, cells of over twice the size moved 24 single defects' formation energies by 2% on average (0.13 eV at most), and 10 vacancies' barriers by 2% (0.08 eV). One of those cells' 9 searches for an interstitial missed its lowest form, by 0.2 eV. Denser k-points moved such energies by under 1% on average, and prefactors by up to threefold. A second search, on another potential, repeated 20 of 20 defects' barriers, and VASP's single points differed on 13 by under 1% on average (0.04 eV at most). A search can still miss a lower form or route. ", "about": "As this defect travels it carries 1 Cu atom with it. A migration barrier is the highest saddle of the lowest route found on which the defect advances without end, over the lowest form that has the same atoms, which needn't lie on that route. How much it carries depends on its number too, so the activation energy adds its formation energy, with atoms taken from or given to the bulk. That is an effective energy at 300 °C, with the chemical potentials that the bulk's single defects set at the exact composition. Rates are from classical harmonic transition-state theory, with the forms in equilibrium with each other, and are poor for barriers under about 0.15 eV. All methods use r²SCAN's vibrations of all the free atoms, in which any mode under 1.0 THz counts as that, but for a saddle's unstable one. Diffusion is that of a walk on the listed hops. A hop with no prefactor of its own takes that of r²SCAN's limiting one, and a form with no vibrations of its own takes the entropy of r²SCAN's lowest. The walk's count of parallel paths can be threefold off. The temperatures stand for a working chip, an accelerated test and the hottest step in making its wiring, at zero pressure. The current's force isn't calculated here. Since a and c aren't at right angles, a route along either counts for both, by its component, and some other direction in their plane may have a higher barrier. Lengths are in Å, volumes in Å³, charges in e and moments in μB. Bader charges are rough, and are left out where the program found their basins unstable.", "search": {"about": "The potential tried the extra atom's hops, alone and in exchange with a neighbour. The defect could have at most two further misplaced atoms or empty sites, within about 5 Å. It sought no saddle over 7 eV. r²SCAN screened the likely hops by single points, and refined the lowest routes by climbing-image elastic bands.", "on the potential": {"forms": 12, "elastic bands": 103}, "in r²SCAN": {"single points": 25, "relaxations": 5, "elastic bands": 6}}, "effective formation energy of its lowest form, eV": {"r²SCAN": 0.53, "PBEsol": 0.54, "RPBE": 0.48, "spread": "0.07 eV, or 13% of their mean size"}, "supercell": [[2.0673, 10.164, 5.6228], [-2.0673, 10.164, -5.6228], [-11.975, 0.0, -0.0005]], "perfect crystal, in r²SCAN": {"Al": {"mean Bader charge": 1.52, "mean Bader volume": 8.84}, "Cu": {"mean Bader charge": -1.52, "mean Bader volume": 18.56}}, "forms, with energies over each method's lowest": [{"form": 1, "energy, eV": {"r²SCAN": 0.0, "PBEsol": 0.0, "RPBE": 0.0}, "in r²SCAN": {"parts": [{"part": "Cu interstitial", "neighbours": {"Al": "1 at 2.36, 2 at 2.42, 2 at 2.46, 1 at 2.49", "Cu": "2 at 2.59, 1 at 2.62, 2 at 2.83"}, "Bader charge": -1.7, "Bader volume": 17.9}], "structure": {"elements, in order": "Al50Cu51", "positions": [[-8.0957, 8.1316, -3.1249], [-12.0329, 8.1314, -2.5983], [-7.617, 8.1312, 0.1792], [-10.546, 18.2952, 0.0401], [-1.9306, 14.2146, 2.7895], [-5.9507, 14.2133, 2.5817], [-9.9577, 14.2261, 3.0268], [-7.4347, 4.0816, -0.0346], [-10.5274, 14.2265, 0.0218], [-10.0182, 6.0962, -2.8106], [-2.0057, 6.0902, -3.0255], [-6.0369, 5.9242, -2.6506], [-1.4518, 6.1021, -0.0221], [-4.5376, 16.2564, 0.0252], [-1.9581, 10.1736, 2.8181], [-5.9376, 10.148, 2.5972], [-9.9775, 10.1757, 3.0427], [-5.36, 10.1702, 5.5995], [-10.5156, 10.1577, 0.0273], [-7.9525, 12.2062, 2.8219], [0.0576, 12.1924, 2.597], [-3.9772, 12.1927, 3.0277], [-1.4347, 2.041, -0.0341], [-4.5583, 12.1767, -0.0068], [-1.958, 6.0886, 2.8178], [-5.9378, 6.1139, 2.5964], [-9.9771, 6.0865, 3.0424], [-7.427, 16.256, -0.0235], [-10.5158, 6.1048, 0.0269], [-7.9885, 8.131, 2.8733], [0.0528, 8.1311, 2.6192], [-3.9767, 8.1309, 3.0353], [-1.4519, 18.295, -0.0311], [-4.4013, 8.131, 0.1047], [-3.9978, 12.2117, -2.8333], [-8.0178, 12.2132, -3.0411], [-12.0249, 12.2005, -2.5958], [-7.4345, 12.1804, -0.0344], [-10.5274, 2.0359, 0.022], [-10.0197, 14.2201, -2.8013], [-2.0095, 14.2341, -3.026], [-6.0444, 14.2337, -2.5954], [-1.4349, 14.2217, -0.0338], [-4.5583, 4.0857, -0.0073], [-10.0181, 10.1664, -2.8103], [-2.0056, 10.1724, -3.0251], [-6.0367, 10.3377, -2.6503], [-1.4513, 10.1605, -0.0216], [-6.6057, 10.17, -5.5974], [-3.9594, 8.1316, -2.8624], [-5.982, 18.295, -0.0136], [-5.9104, 8.1313, -4.261], [-2.1304, 8.1314, -1.3451], [-9.808, 8.1314, -1.2887], [-10.2863, 8.1312, -4.3746], [-5.9901, 14.2163, -0.0115], [-3.8433, 14.1925, 1.3325], [-2.1315, 4.0619, -1.353], [-9.7784, 4.0694, -1.2767], [-8.1844, 14.2277, 1.2759], [0.0025, 16.2568, -0.0007], [-9.8303, 16.2582, 1.346], [-8.1177, 6.1323, -1.3604], [-3.7837, 6.0941, -1.2875], [-2.1835, 16.2509, 1.2619], [-5.9929, 10.1183, 0.0015], [-3.8447, 10.1804, 1.3644], [-0.0834, 10.1679, 4.2795], [-7.7086, 10.1674, 4.3469], [-8.1954, 10.1976, 1.3247], [0.0045, 12.1873, 0.0042], [-9.8294, 12.2019, 1.3498], [-6.0656, 12.2029, 4.272], [-1.7193, 12.2037, 4.3468], [-2.2007, 12.1909, 1.2716], [-5.9933, 6.1439, 0.001], [-3.8447, 6.0816, 1.3642], [-2.1505, 16.2584, -1.3437], [-9.7754, 16.2587, -1.2759], [-8.1955, 6.0646, 1.3236], [-0.002, 8.1312, 0.0062], [-9.8618, 8.1311, 1.3862], [-6.0636, 8.131, 4.2793], [-1.7277, 8.1311, 4.3371], [-2.1622, 8.1313, 1.3194], [-5.9901, 2.0462, -0.0114], [-5.9103, 12.2338, -4.2902], [-2.1316, 12.2005, -1.3526], [-9.7783, 12.193, -1.2766], [-10.2517, 12.1986, -4.3468], [0.0045, 4.0755, 0.0039], [-9.8294, 4.0605, 1.3496], [-8.1327, 14.2232, -1.351], [-3.7864, 14.2224, -1.2761], [-2.2004, 4.0715, 1.2714], [0.0022, 0.0055, -0.0001], [-11.8976, 10.1683, -4.2764], [-8.1178, 10.1303, -1.3595], [-3.7833, 10.1684, -1.2867], [-4.2511, 10.1757, -4.3613], [-6.1291, 8.131, -1.6508]]}}}, {"form": 2, "energy, eV": {"r²SCAN": 1.12, "PBEsol": 1.12, "RPBE": 0.96}, "in r²SCAN": {"parts": [{"part": "Cu on Al's site", "site's multiplicity and symmetry": "4, m"}, {"part": "Al interstitial", "neighbours": {"Cu": "1 at 2.29, 2 at 2.52, 2 at 2.65, 1 at 2.67", "Al": "1 at 2.55, 2 at 2.58, 1 at 2.59, 1 at 2.71"}}], "the parts' distances from each other, from an antisite's lattice site": [1.87]}}, {"form": 3, "energy, eV": {"r²SCAN": 1.34, "PBEsol": 1.3, "RPBE": 1.11}, "in r²SCAN": {"parts": [{"part": "Cu vacancy", "site's multiplicity and symmetry": "2, 2/m"}, {"part": "Cu interstitial", "neighbours": {"Al": "1 at 2.37, 1 at 2.39, 2 at 2.43, 2 at 2.48", "Cu": "1 at 2.56, 1 at 2.62, 1 at 2.79, 1 at 2.86"}}, {"part": "Cu interstitial", "neighbours": {"Al": "1 at 2.37, 1 at 2.40, 2 at 2.43, 2 at 2.48", "Cu": "1 at 2.56, 1 at 2.62, 1 at 2.79, 1 at 2.86"}}], "the parts' distances from each other": [2.6, 2.6, 3.33]}}, {"form": 4, "energy, eV": {"r²SCAN": 1.39, "PBEsol": 1.39, "RPBE": 1.17}, "in r²SCAN": {"parts": [{"part": "Cu on Al's site", "site's multiplicity and symmetry": "4, m"}, {"part": "Al interstitial", "neighbours": {"Cu": "1 at 2.39, 1 at 2.54, 2 at 2.62, 2 at 2.67", "Al": "1 at 2.44, 2 at 2.54, 2 at 2.68"}}], "the parts' distances from each other, from an antisite's lattice site": [2.11]}}, {"form": 5, "energy, eV": {"r²SCAN": 1.41, "PBEsol": 1.41, "RPBE": 1.2}, "in r²SCAN": {"parts": [{"part": "Cu on Al's site", "site's multiplicity and symmetry": "4, m"}, {"part": "Al interstitial", "neighbours": {"Cu": "1 at 2.34, 2 at 2.51, 1 at 2.66, 2 at 2.77", "Al": "1 at 2.53, 3 at 2.58, 1 at 2.75"}}], "the parts' distances from each other, from an antisite's lattice site": [2.0]}}], "hops, with energies likewise": [{"hop": 1, "from form": 2, "to form": 1, "moves": ["Cu goes 2.23 Å along about ⟨101⟩, from Al's site to off the sites", "Al goes 1.9 Å, from off the sites to Al's site"], "saddle, eV": {"r²SCAN": 1.17, "PBEsol": 1.17, "RPBE": 0.98}}, {"hop": 2, "from form": 1, "to form": 1, "moves": ["Cu goes 3.56 Å", "Al swings aside and back"], "saddle, eV": {"r²SCAN": 1.35, "PBEsol": 1.34, "RPBE": 1.13}, "r²SCAN Vineyard prefactor from form 1, THz": 3.8}, {"hop": 3, "from form": 1, "to form": 5, "moves": ["Cu goes 2.01 Å, from off the sites to Al's site", "Al goes 1.97 Å, from Al's site to off the sites"], "saddle, eV": {"r²SCAN": 1.43, "PBEsol": 1.41, "RPBE": 1.19}}, {"hop": 4, "from form": 4, "to form": 1, "moves": ["Cu goes 2.2 Å, from Al's site to off the sites", "Al goes 2.09 Å along about ⟨101⟩, from off the sites to Al's site"], "saddle, eV": {"r²SCAN": 1.42, "PBEsol": 1.41, "RPBE": 1.19}, "r²SCAN Vineyard prefactor from form 1, THz": 8.6}, {"hop": 5, "from form": 1, "to form": 3, "moves": ["Cu goes 2.57 Å, from Cu's site to off the sites"], "saddle, eV": {"r²SCAN": 1.58, "PBEsol": 1.56, "RPBE": 1.32}, "r²SCAN Vineyard prefactor from form 1, THz": 4.4}, {"hop": 6, "from form": 5, "to form": 2, "moves": ["Al goes 2.44 Å along about ⟨101⟩, from Al's site to off the sites", "Al goes 2.3 Å, from off the sites to Al's site"], "saddle, eV": {"r²SCAN": 1.7, "PBEsol": 1.67, "RPBE": 1.4}, "r²SCAN Vineyard prefactor from form 1, THz": 13.0}], "directions": {"along a": {"note": "In r²SCAN the lowest routes run no nearer than 70° to this direction, and count by their component. To go straight that way takes a higher hop.", "the hops in one period of r²SCAN's route, each in some orientation and sense": [5, 5, 2], "limiting hop": {"r²SCAN": 5, "PBEsol": 5, "RPBE": 5}, "migration barrier, eV": {"r²SCAN": 1.58, "PBEsol": 1.56, "RPBE": 1.32, "spread": "0.26 eV, or 17% of their mean size"}, "activation energy, with its formation, eV": {"r²SCAN": 2.1, "PBEsol": 2.1, "RPBE": 1.8, "spread": "0.31 eV, or 15% of their mean size"}, "r²SCAN migration volume": 5.3, "rates": {"r²SCAN unstable mode, i THz": 2.3, "r²SCAN Vineyard prefactor from form 1, in the fixed cell, THz": 4.4, "prefactor with thermal expansion, as used, THz": 36.0, "log10 of the passages over one such saddle each way, per second, over the number of defects in the lowest form": {"100 °C": {"r²SCAN": -7.7, "PBEsol": -7.5, "RPBE": -4.3, "spread": 3.4}, "300 °C": {"r²SCAN": -0.3, "PBEsol": -0.1, "RPBE": 1.9, "spread": 2.2}, "400 °C": {"r²SCAN": 1.7, "PBEsol": 1.9, "RPBE": 3.7, "spread": 2.0}}}, "log10 of the defect's own diffusion coefficient at 300 °C, in cm²/s": {"r²SCAN": -15.9, "PBEsol": -15.7, "RPBE": -13.6}, "limiting saddle, in r²SCAN": {"moving atoms": [{"element": "Cu", "off the straight line": 0.14, "neighbours": {"Al": "3 at 2.33, 1 at 2.64, 1 at 2.88", "Cu": "2 at 2.54, 1 at 2.59, 1 at 2.75"}, "Bader charge": -1.19, "Bader volume": 17.4}], "structure": {"elements, in order": "Al50Cu51", "positions": [[-8.0391, 8.1328, -3.0736], [-12.0586, 8.1311, -2.6792], [-7.9603, 8.0663, -0.0222], [-10.5367, 18.2977, 0.0052], [-1.9314, 14.2067, 2.7807], [-5.9431, 14.236, 2.5787], [-9.9557, 14.2064, 3.0142], [-7.4102, 4.1216, 0.0057], [-10.5315, 14.2164, 0.0081], [-10.0334, 6.0629, -2.8361], [-1.9822, 6.0766, -3.0584], [-6.031, 6.0105, -2.6343], [-1.4739, 6.1088, -0.0224], [-4.5436, 16.2498, 0.0356], [-1.9894, 10.1869, 2.8369], [-5.89, 10.3535, 2.778], [-9.9611, 10.1645, 3.0381], [-5.3522, 10.1862, 5.6178], [-10.4844, 10.1287, 0.0234], [-7.9501, 12.2093, 2.8152], [0.0579, 12.1833, 2.5933], [-3.9602, 12.2547, 3.034], [-1.4386, 2.046, -0.034], [-4.5923, 12.1263, -0.006], [-1.9538, 6.0705, 2.8368], [-5.9218, 6.0855, 2.6089], [-9.9912, 6.0982, 3.0499], [-7.4228, 16.244, -0.0312], [-10.4955, 6.1165, 0.0222], [-7.8774, 8.1729, 2.7662], [0.0526, 8.1328, 2.6617], [-4.0284, 8.1407, 2.9778], [-1.4523, 18.2968, -0.0344], [-4.0848, 8.0673, -0.0239], [-4.0114, 12.2092, -2.816], [-8.006, 12.2297, -3.0258], [-12.0298, 12.2073, -2.5978], [-7.3965, 12.1361, -0.0413], [-10.542, 2.0487, 0.0314], [-10.0304, 14.2154, -2.7923], [-2.0135, 14.2243, -3.0169], [-6.0355, 14.2276, -2.5852], [-1.428, 14.2117, -0.0265], [-4.5654, 4.1151, -0.0114], [-10.0182, 10.1968, -2.8239], [-2.0072, 10.1887, -3.0386], [-6.0258, 10.3831, -2.6401], [-1.4846, 10.1345, -0.0215], [-6.6107, 10.1829, -5.5782], [-3.972, 8.1436, -2.8627], [-5.9816, 18.2928, -0.0088], [-5.9044, 8.1398, -4.2755], [-2.0735, 8.1232, -1.4172], [-9.9217, 8.1252, -1.4318], [-10.2478, 8.1335, -4.334], [-5.9875, 14.1747, -0.0035], [-3.8372, 14.2066, 1.3306], [-2.1228, 4.0595, -1.3663], [-9.7897, 4.0674, -1.274], [-8.1923, 14.212, 1.253], [0.0062, 16.2589, -0.0144], [-9.8172, 16.2504, 1.296], [-8.135, 6.0554, -1.3948], [-3.7683, 6.0435, -1.347], [-2.1762, 16.2529, 1.2767], [-6.0153, 8.8459, 1.0136], [-3.8725, 10.1728, 1.3521], [-0.0847, 10.1735, 4.2724], [-7.7349, 10.1779, 4.374], [-8.1576, 10.1909, 1.2962], [0.0033, 12.1567, 0.0015], [-9.8293, 12.1856, 1.3425], [-6.068, 12.2658, 4.3147], [-1.7168, 12.2102, 4.3538], [-2.2072, 12.1807, 1.2609], [-5.9946, 6.2766, 0.0294], [-3.8238, 6.0516, 1.3748], [-2.1599, 16.2479, -1.3166], [-9.7838, 16.2727, -1.3193], [-8.2109, 6.0538, 1.3528], [-0.0022, 8.1247, -0.0019], [-9.9055, 8.1215, 1.4441], [-6.0732, 8.1428, 4.3352], [-1.7489, 8.1357, 4.329], [-2.0919, 8.1218, 1.4007], [-5.9853, 2.0798, 0.0063], [-5.904, 12.2532, -4.3025], [-2.1306, 12.1903, -1.3503], [-9.7766, 12.1876, -1.2723], [-10.2538, 12.2144, -4.3464], [0.0001, 4.0851, 0.0025], [-9.8429, 4.0654, 1.3563], [-8.1367, 14.2228, -1.3451], [-3.7799, 14.2119, -1.2558], [-2.1896, 4.0665, 1.2718], [-0.0031, 0.0105, -0.0024], [-11.8963, 10.1752, -4.2879], [-8.1015, 10.1488, -1.3657], [-3.8218, 10.1657, -1.3051], [-4.2521, 10.1788, -4.3765], [-6.0737, 8.2803, -1.5129]]}}}, "along b": {"the hops in one period of r²SCAN's route, each in some orientation and sense": [2, 2], "limiting hop": {"r²SCAN": 2, "PBEsol": 2, "RPBE": 2}, "migration barrier, eV": {"r²SCAN": 1.35, "PBEsol": 1.34, "RPBE": 1.13, "spread": "0.23 eV, or 18% of their mean size"}, "activation energy, with its formation, eV": {"r²SCAN": 1.88, "PBEsol": 1.88, "RPBE": 1.6, "spread": "0.28 eV, or 16% of their mean size"}, "r²SCAN migration volume": 3.2, "rates": {"r²SCAN unstable mode, i THz": 2.1, "r²SCAN Vineyard prefactor from form 1, in the fixed cell, THz": 3.8, "prefactor with thermal expansion, as used, THz": 14.0, "log10 of the passages over one such saddle each way, per second, over the number of defects in the lowest form": {"100 °C": {"r²SCAN": -5.2, "PBEsol": -4.9, "RPBE": -2.1, "spread": 3.1}, "300 °C": {"r²SCAN": 1.2, "PBEsol": 1.4, "RPBE": 3.2, "spread": 2.0}, "400 °C": {"r²SCAN": 3.0, "PBEsol": 3.1, "RPBE": 4.7, "spread": 1.7}}}, "log10 of the defect's own diffusion coefficient at 300 °C, in cm²/s": {"r²SCAN": -13.9, "PBEsol": -13.7, "RPBE": -11.9}, "limiting saddle, in r²SCAN": {"moving atoms": [{"element": "Cu", "off the straight line": 0.84, "neighbours": {"Al": "1 at 2.36, 2 at 2.43, 1 at 2.67", "Cu": "1 at 2.40, 1 at 2.45, 1 at 2.53, 1 at 2.56"}}, {"element": "Al", "off the straight line": 1.54, "neighbours": {"Cu": "1 at 2.36, 1 at 2.43, 1 at 2.57, 1 at 2.61, 1 at 2.66, 1 at 2.98", "Al": "3 at 2.58, 1 at 2.61, 1 at 2.77"}}], "structure": {"elements, in order": "Al50Cu51", "positions": [[-8.0444, 6.6238, -3.8426], [-12.0161, 8.2036, -2.5966], [-7.4591, 8.163, 0.1199], [-10.5163, 18.3134, 0.0477], [-1.9259, 14.2425, 2.7994], [-5.9391, 14.1585, 2.6501], [-9.9992, 14.1961, 3.0199], [-7.4283, 4.0794, -0.0023], [-10.5306, 14.2465, 0.0189], [-10.2508, 6.0709, -2.6407], [-2.0046, 6.1357, -3.0169], [-5.9123, 6.0543, -2.4574], [-1.4165, 6.123, -0.041], [-4.347, 16.2794, -0.1586], [-1.9551, 10.197, 2.7979], [-5.9262, 10.1933, 2.6047], [-9.9762, 10.1937, 3.0385], [-5.3541, 10.1678, 5.6062], [-10.5104, 10.1818, -0.0032], [-7.9675, 12.2221, 2.8469], [0.0441, 12.1913, 2.5892], [-3.9625, 12.216, 3.0369], [-1.4381, 2.0506, -0.0188], [-4.5413, 12.2484, 0.0234], [-1.9103, 6.1231, 2.7507], [-5.9303, 6.1305, 2.5876], [-9.9713, 6.1077, 3.0168], [-7.6159, 16.2809, -0.1479], [-10.5098, 6.1238, 0.0908], [-7.9844, 8.1679, 2.8468], [0.0726, 8.1679, 2.5772], [-3.9739, 8.1481, 2.979], [-1.4664, 18.3117, -0.0098], [-4.5411, 8.1653, 0.0364], [-4.0114, 12.2159, -2.8178], [-7.9777, 12.2589, -3.0128], [-12.0046, 12.1856, -2.5861], [-7.394, 12.2664, 0.0421], [-10.5266, 2.036, 0.0534], [-10.0175, 14.2324, -2.801], [-1.9888, 14.2267, -3.0325], [-6.0234, 14.2823, -2.5846], [-1.4489, 14.2535, -0.0299], [-4.5385, 4.0874, 0.0246], [-9.8823, 10.1402, -2.8394], [-2.0059, 10.1882, -3.0358], [-6.0322, 10.2928, -2.5911], [-1.4329, 10.1862, -0.0278], [-6.6017, 10.1803, -5.5902], [-4.0712, 8.1676, -2.7953], [-5.976, 18.3018, -0.1149], [-5.9511, 8.1131, -4.2902], [-2.1405, 8.1605, -1.3587], [-9.731, 8.1496, -1.3223], [-10.2058, 8.0972, -4.3174], [-5.9824, 14.3606, 0.0521], [-3.8454, 14.2835, 1.3739], [-2.1437, 4.0827, -1.3362], [-9.7894, 4.0597, -1.2436], [-8.2023, 14.2572, 1.3009], [-0.0061, 16.2842, 0.001], [-9.8619, 16.2714, 1.329], [-8.1527, 6.0785, -1.3374], [-3.7415, 6.1285, -1.2353], [-2.1652, 16.2814, 1.2983], [-5.9783, 10.2105, 0.0207], [-3.8406, 10.2034, 1.3459], [-0.0816, 10.1886, 4.2772], [-7.7073, 10.183, 4.3555], [-8.1813, 10.2181, 1.3368], [0.005, 12.2138, -0.0034], [-9.838, 12.2099, 1.3537], [-6.0582, 12.1986, 4.2993], [-1.7235, 12.2201, 4.347], [-2.1957, 12.2212, 1.2689], [-5.9921, 6.1204, 0.0437], [-3.8325, 6.1219, 1.3476], [-2.1149, 16.2861, -1.3808], [-9.83, 16.2848, -1.3309], [-8.1789, 6.1044, 1.331], [0.0223, 8.1579, -0.0125], [-9.8231, 8.1687, 1.3451], [-6.0651, 8.1772, 4.243], [-1.7092, 8.1838, 4.2891], [-2.1842, 8.1587, 1.2619], [-5.9784, 2.0521, 0.0066], [-5.8988, 12.2292, -4.2748], [-2.1317, 12.2157, -1.3527], [-9.7687, 12.2285, -1.2765], [-10.2286, 12.2, -4.3225], [0.0048, 4.0834, 0.0086], [-9.8175, 4.0662, 1.3531], [-8.1184, 14.2345, -1.3539], [-3.7807, 14.2235, -1.3081], [-2.1898, 4.0856, 1.2793], [0.0033, 0.0108, 0.0055], [-11.8582, 10.1741, -4.2527], [-8.1375, 10.2956, -1.235], [-3.775, 10.1942, -1.2747], [-4.2608, 10.1822, -4.3464], [-7.3698, 8.2834, -2.3025]]}}}, "along c": {"note": "In r²SCAN the lowest routes run no nearer than 55° to this direction, and count by their component. To go straight that way takes a higher hop.", "the hops in one period of r²SCAN's route, each in some orientation and sense": [5, 5, 2], "limiting hop": {"r²SCAN": 5, "PBEsol": 5, "RPBE": 5}, "energies and rates": "the same as along a", "log10 of the defect's own diffusion coefficient at 300 °C, in cm²/s": {"r²SCAN": -15.5, "PBEsol": -15.3, "RPBE": -13.2}}}, "for reference, copper's vacancy, calculated alike": {"migration barrier, eV": {"r²SCAN": 0.81, "PBEsol": 0.82, "RPBE": 0.69}, "activation energy, with its formation, eV": {"r²SCAN": 1.96, "PBEsol": 2.07, "RPBE": 1.68}}, "run_times": ["r²SCAN relaxation of the crystal, and its stresses in each functional, in our DFT code (10 atoms): 344 s on 16 vCPUs (AMD EPYC).", "r²SCAN relaxation in our DFT code, 2 runs (100 to 101 atoms): 18 to 94 s each on 16 vCPUs (AMD EPYC).", "r²SCAN single point, with a search for lower electronic states, in our DFT code (100 atoms): 215 s on 16 vCPUs (AMD EPYC).", "PBEsol single point, with a search for lower electronic states, in our DFT code, 11 runs (100 to 101 atoms): 12 to 30 s each on one H200.", "RPBE single point, with a search for lower electronic states, in our DFT code, 12 runs (100 to 101 atoms): 12 to 24 s each on one H200.", "r²SCAN vibrations in our DFT code, 6 runs (100 to 101 atoms): 30 to 693 s each on one H200.", "search for forms and paths on a learned potential (101 atoms): 1,788 s on 16 vCPUs (AMD EPYC).", "r²SCAN single points on proposed structures in our DFT code, 5 runs (101 atoms): 42 to 318 s each on 16 vCPUs (AMD EPYC, Intel Xeon).", "r²SCAN relaxation in our DFT code, 4 runs (101 atoms): 11 to 22 s each on one H200.", "r²SCAN climbing-image elastic band in our DFT code (101 atoms): 24 s on one H100.", "r²SCAN climbing-image elastic band in our DFT code, 5 runs (101 atoms): 23 to 43 s each on one H200.", "r²SCAN single point, with a search for lower electronic states, in our DFT code, 11 runs (101 atoms): 17 to 27 s each on one H200.", "PBEsol single point, with a search for lower electronic states, in our DFT code (101 atoms): 14 s on one H100."]}